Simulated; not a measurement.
{"property": "nucleation of a metal on a surface: a small cluster, flat against heaped", "metal": "Au", "atoms": 4, "substrate": "bare GaAs(110)", "series": ["Au clusters on bare GaAs(110), by the number of atoms", "Clusters of 4 atoms on bare GaAs(110), by the metal", "Clusters of 4 Au atoms, by the substrate"], "slab": "The slab was cut from the bulk crystal, with 5 atomic layers and a bare, relaxed back. The lowest 2 are held. Its cell has 60 atoms.", "method": "Plane-wave PAW DFT, with a dipole correction, a 2×2 k-mesh shifted off Γ and 0.03 eV of Gaussian smearing, from which the energies are extrapolated to none. r²SCAN+rVV10 (cutoff 450 eV) chose the structures. PBEsol (420 eV) and rev-vdW-DF2 (420 eV) relaxed those again wherever they give a value, with no wider search. All are on r²SCAN+rVV10's lattice. HSE06+D3(BJ) (420 eV) gives single points on r²SCAN+rVV10's structures. In the DFT code each final energy had a search for lower electronic states with collinear spins, which doesn't try every magnetic order. There is no spin–orbit, zero-point or thermal term, and no vibrations were calculated. The free atom is in each method's lowest state, which needn't be the real atom's.", "search": "The learned potentials PET-MAD-S v1.6.0 and PET-OMat-S v1.0.0 (with D3) and a third one relaxed 450 random, grown and altered starts, and any that split or came within 4.3 Å of its periodic image was dropped. r²SCAN+rVV10 at 450 eV on a 1×1 k-mesh shifted off Γ began to relax 18 of their low structures, and went on with 6, of which 4 had the full settings. A potential also chose some of the relaxations' steps, but every structure here ends on DFT's own forces (at most 0.06 eV/Å, or 0.08 in the other relaxed methods).", "definitions": "A cluster is heaped if an atom sits on top of others, or stands over 1.2 Å above one and clearly further from the slab, so an upright one counts. Any other is called flat, and can be tilted, puckered or even three-dimensional. Either may be a saddle. One under which a bond of the slab has parted counts apart, as reacted. Reactions, alloying and defects weren't searched for. But for their difference, the energies are of the lower of flat and heaped, and a positive binding is a gain.", "known_errors": "This method missed our own marks against measurements. In r²SCAN+rVV10, dimers' binding on metals had a median error of 47% (0.09 eV; always guessing the measured median gives 34%), too strong in 6 of 14, with the right sign in 10 of 11 changes over 0.1 eV. Lone atoms' binding, nearly all on metals, had a median error of 26% (0.53 eV; always guessing the measured median gives 15%), too strong in 21 of 26, with the right sign in 48 of 62 changes over 0.1 eV. Whether the flat cluster of six is the lower gave the observed wetting in 50 of 59 pairs, and wrongly said 'wets' in 9 and 'does not wet' in 0, while guessing that metals alone are wetted gets 50. No nitride, silica or passivated face was among these. A search of twice the effort from another seed, on 25 random pairs of this sort, ended over 0.1 eV lower for 8 of 129 structures and as much higher for 1 (by at most 1.2 eV, or 11% of that one's binding against free atoms). It found 6 forms that the first hadn't, and missed 3. With a denser mesh (and a metal one layer thicker) or a wider sheet, the binding per atom of 12 clusters of four against free atoms moved by at most 0.09 eV (2%). Heaped less flat moved by at most 0.11 eV (10% of its mean size), but for one case whose new search missed the lowest heap, by 2.0 eV.", "note": "Its flat form's atoms differ in height by 0.9 Å, so that form isn't a level layer.", "energies_eV": {"heaped less flat, for the whole cluster (positive if flat is lower)": {"r²SCAN+rVV10": 0.7, "PBEsol": 0.66, "rev-vdW-DF2": 0.54, "HSE06+D3(BJ)": 0.7}, "binding per atom, against lone adatoms": {"r²SCAN+rVV10": 0.59, "PBEsol": 0.56, "rev-vdW-DF2": 0.5, "HSE06+D3(BJ)": 0.59}, "binding of the last atom, against a lone adatom": {"r²SCAN+rVV10": 0.63, "PBEsol": 0.39, "rev-vdW-DF2": 0.44}, "energy per atom over the bulk metal": {"r²SCAN+rVV10": 0.76, "PBEsol": 0.67, "rev-vdW-DF2": 0.63}, "binding per atom, against free atoms": {"r²SCAN+rVV10": 3.06, "PBEsol": 3.06, "rev-vdW-DF2": 2.74, "HSE06+D3(BJ)": 2.85}, "binding against two clusters, of 2 and 2 atoms": {"r²SCAN+rVV10": 0.45, "PBEsol": 0.04, "rev-vdW-DF2": 0.2, "HSE06+D3(BJ)": 0.36}}, "agreement_on_the_sign": {"heaped less flat, for the whole cluster (positive if flat is lower)": "all 4 methods agree", "binding per atom, against lone adatoms": "all 4 methods agree"}, "structures_in_r²SCAN+rVV10": {"surface_cell_ang": [[11.98, 0.0], [0.0, 11.3]], "flat": {"shape": "planar", "raised_atoms": 0, "distances_between_neighbours_ang": [2.62, 2.69, 2.69, 2.76, 2.88], "each_atom's_nearest_in_the_slab_ang": ["Ga 2.51, As 2.78", "As 2.36", "As 2.54, Ga 2.75", "Ga 2.50"], "heights_over_the_clean_slab's_highest_atom_but_H_ang": [1.78, 1.24, 1.02, 1.98], "largest_move_of_a_slab_atom_but_H_ang": 0.48, "bader_charge_e": -0.68, "atoms'_Hirshfeld_moments_muB": [0.0, 0.0, 0.0, 0.0], "moment_of_the_cell_muB": 0.0, "highest_filled_and_lowest_empty_level_on_the_mesh_from_the_vacuum_eV": [-5.49, -3.89], "binding_within_the_cluster_lifted_off_and_frozen_eV": 6.65, "binding_of_that_frozen_cluster_to_the_slab_eV": 5.59, "distance_to_its_periodic_image_ang": 7.6, "atoms_from_its_middle_ang": ["Au -0.46 1.16 0.28", "Au 0.51 -1.22 -0.26", "Au -2.31 -0.64 -0.48", "Au 2.25 0.69 0.47"], "nearest_slab_atoms_ang": ["As 0.50 -3.02 -1.78", "Ga 2.34 1.73 -1.79", "Ga -1.67 1.65 -1.87", "As -3.50 -2.61 -1.54", "As 0.35 3.12 -1.52", "As -1.55 0.03 -3.72"]}, "heaped": {"shape": "planar", "raised_atoms": 1, "distances_between_neighbours_ang": [2.58, 2.58, 2.65, 2.76], "each_atom's_nearest_in_the_slab_ang": ["As 2.46, Ga 2.63", "Ga 2.52", "As 2.38", "As 4.76"], "heights_over_the_clean_slab's_highest_atom_but_H_ang": [1.0, 2.31, 2.02, 4.37], "largest_move_of_a_slab_atom_but_H_ang": 0.69, "bader_charge_e": -0.63, "atoms'_Hirshfeld_moments_muB": [0.0, 0.0, 0.0, 0.0], "moment_of_the_cell_muB": 0.0, "highest_filled_and_lowest_empty_level_on_the_mesh_from_the_vacuum_eV": [-5.66, -3.98], "binding_within_the_cluster_lifted_off_and_frozen_eV": 6.64, "binding_of_that_frozen_cluster_to_the_slab_eV": 4.9, "distance_to_its_periodic_image_ang": 7.9, "atoms_from_its_middle_ang": ["Au -1.58 -2.28 -1.42", "Au -0.34 -0.42 -0.12", "Au 1.35 1.73 -0.40", "Au 0.58 0.97 1.94"], "nearest_slab_atoms_ang": ["As 1.46 1.26 -2.73", "As -2.44 -4.29 -2.56", "Ga -0.68 -0.11 -2.59"]}}, "states_in_HSE06+D3(BJ)": {"flat": {"moment_of_the_cell_muB": 0.0, "highest_filled_and_lowest_empty_level_on_the_mesh_from_the_vacuum_eV": [-5.59, -3.62]}, "heaped": {"moment_of_the_cell_muB": 0.0, "highest_filled_and_lowest_empty_level_on_the_mesh_from_the_vacuum_eV": [-5.74, -3.73]}, "clean slab": {"band_edges_from_the_vacuum_on_a_2x2_mesh_through_Gamma_eV": [-5.33, -4.0]}, "D3's_part_of_heaped_less_flat_which_can_jump_with_coordination_eV": 0.44}, "lone_adatom": {"binding_against_the_free_atom_eV": {"r²SCAN+rVV10": 2.47, "PBEsol": 2.51, "rev-vdW-DF2": 2.25, "HSE06+D3(BJ)": 2.26}, "in_r²SCAN+rVV10": {"each_atom's_nearest_in_the_slab_ang": ["As 2.51, Ga 2.53"], "heights_over_the_clean_slab's_highest_atom_but_H_ang": [0.71], "largest_move_of_a_slab_atom_but_H_ang": 0.42, "bader_charge_e": -0.29, "atoms'_Hirshfeld_moments_muB": [0.3], "moment_of_the_cell_muB": 1.0, "highest_filled_and_lowest_empty_level_on_the_mesh_from_the_vacuum_eV": [-5.21, -4.7]}}, "free_atom's_unpaired_electrons": {"r²SCAN+rVV10": 1.0, "PBEsol": 1.0, "rev-vdW-DF2": 1.0, "HSE06+D3(BJ)": 1.0}, "bulk_metal_cohesive_energy_eV": {"r²SCAN+rVV10": 3.82, "PBEsol": 3.73, "rev-vdW-DF2": 3.37}, "clean_slab_in_r²SCAN+rVV10": {"band_edges_from_the_vacuum_on_a_2x2_mesh_through_Gamma_eV": [-5.17, -4.16]}, "other_runs": "Those of the lone adatom, the clean slab and the other references are in this pair's record of two atoms, and each smaller cluster's in its own.", "run_times": ["relaxations with a learned potential, and not DFT, 5 runs (64 atoms): 1 to 7 s each on one shared H100.", "search for a cluster's structures on the learned potential PET-MAD-S v1.6.0 (64 atoms): 399 s on 8 vCPUs (AMD EPYC).", "search for a cluster's structures on the learned potential PET-OMat-S v1.0.0 (64 atoms): 282 s on 8 vCPUs (AMD EPYC).", "r²SCAN+rVV10 points of a first look at a cluster, in the DFT code, 6 runs (64 atoms): 72 to 342 s each on 8 vCPUs (AMD EPYC, AMD EPYC 9755, Intel Xeon).", "r²SCAN+rVV10 points of a first look at a cluster (first steps chosen on PET-MAD-S v1.6.0, corrected to them), in the DFT code, 5 runs (64 atoms): 156 to 565 s each on 8 vCPUs (AMD EPYC, AMD EPYC 9755, Intel Xeon).", "r²SCAN+rVV10 points of a first look at a cluster (first steps chosen on PET-OMat-S v1.0.0, corrected to them), in the DFT code, 7 runs (64 atoms): 141 to 238 s each on 8 vCPUs (AMD EPYC, AMD EPYC 9755).", "r²SCAN+rVV10 points that relax a cluster (first steps chosen on PET-OMat-S v1.0.0, corrected to them), in the DFT code, 2 runs (64 atoms): 34 to 37 s each on 8 vCPUs (AMD EPYC 9755).", "r²SCAN+rVV10 points that relax a cluster (first steps chosen on PET-MAD-S v1.6.0, corrected to them), in the DFT code, 2 runs (64 atoms): 43 to 53 s each on 8 vCPUs (AMD EPYC 9755).", "r²SCAN+rVV10 points that relax a cluster, with the search for lower states, in the DFT code (64 atoms): 612 s on 16 vCPUs (AMD EPYC 9755).", "r²SCAN+rVV10 points that relax a cluster, with the search for lower states (first steps chosen on PET-OMat-S v1.0.0, corrected to them), in the DFT code, 2 runs (64 atoms): 578 to 724 s each on 16 vCPUs (AMD EPYC 9755, Intel Xeon).", "r²SCAN+rVV10 points that relax a cluster, with the search for lower states (first steps chosen on PET-MAD-S v1.6.0, corrected to them), in the DFT code (64 atoms): 821 s on 16 vCPUs (Intel Xeon).", "PBEsol points that relax a cluster, with the search for lower states, in the DFT code (64 atoms): 184 s on 16 vCPUs (Intel Xeon).", "rev-vdW-DF2 points that relax a cluster, with the search for lower states, in the DFT code (64 atoms): 220 s on 16 vCPUs (Intel Xeon).", "HSE06+D3(BJ) single point of a cluster on its slab, with the search for lower states, in the DFT code, 2 runs (64 atoms): 1,493 to 2,008 s each on 32 vCPUs (AMD EPYC, Intel Xeon).", "r²SCAN+rVV10 single points of a cluster lifted off its slab, with the search for lower states, in the DFT code, 2 runs (4 atoms): 47 to 72 s each on 8 vCPUs (AMD EPYC, AMD EPYC 9755).", "PBEsol points that relax a cluster, with the search for lower states (first steps chosen on PET-OMat-S v1.0.0, corrected to them), in the DFT code (64 atoms): 161 s on 16 vCPUs (Intel Xeon 6975P-C).", "rev-vdW-DF2 points that relax a cluster, with the search for lower states (first steps chosen on PET-OMat-S v1.0.0, corrected to them), in the DFT code (64 atoms): 127 s on 16 vCPUs (AMD EPYC)."]}